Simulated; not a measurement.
{"property": "wetting of a surface by a metal: the energies of its first pseudomorphic layers", "metal": "Rh", "substrate": "Mo(110)", "series": ["Whole layers on Mo(110), by the metal", "Whole layers of Rh, by the substrate"], "slab": "The slab was cut from the bulk crystal, and its lowest 2 atoms are held. Its cell has 8 atoms.", "method": "Plane-wave PAW DFT, with a dipole correction, a 17×15 k-mesh and 0.15 eV of Gaussian smearing, from which the energies are extrapolated to none. r²SCAN+rVV10 (cutoff 450 eV) chose the structures. PBEsol (420 eV), rev-vdW-DF2 (420 eV) and RPBE (420 eV) relaxed those again wherever they give a value, with no wider search. Each of these has its own lattice constant. In the DFT code each final energy had a search for lower electronic states with collinear spins, which doesn't try every magnetic order. There is no spin–orbit, zero-point or thermal term, and no vibrations were calculated. The free atom is in each method's lowest state, which needn't be the real atom's.", "search": "Each layer has one atom in the face's smallest cell. It was relaxed from each deep hollow of the best stack so far. Each method then relaxed the best again from a shifted start with no symmetry, while the other places may be saddles. The buried layer began as the first, with its atom and the substrate's top one swapped. The face's smallest cell allows nothing with a longer period, such as a slightly denser or looser layer, a dislocation, a ripple, or an alloy or antiferromagnetic order within a layer, any of which could lie lower. The clean face is unreconstructed too, which favours wetting where the real one reconstructs.", "definitions": "A layer's energy is the best stack's with it less the best without it, for each atom, over the unstrained bulk metal. If the first is negative, a whole layer is lower than large islands on this bare surface, so the metal wets it in equilibrium. If it's positive, this pseudomorphic layer alone doesn't wet.", "known_errors": "This method missed our own mark against measurements. In r²SCAN+rVV10 the first layer's sign gave the observed growth in 29 of 35 pairs, and wrongly said 'wets' in 1 and 'does not wet' in 5, while guessing that metals alone are wetted gets 29. Most of the latter misses are cobalt's. Real growth needn't be in equilibrium, and no nitride or carbide was among those pairs. On twelve of their own faces, metals' layers, which should be zero, were within 0.04 eV of it (about 1% of their cohesive energies). The smallest cell can hold a layer that isn't stable. Growing a stack layer by layer can miss a lower one. ", "layers'_energies_over_the_bulk_metal_eV": {"layer 1": {"r²SCAN+rVV10": -0.6, "PBEsol": -0.57, "rev-vdW-DF2": -0.59, "RPBE": -0.65}, "layer 2": {"r²SCAN+rVV10": 0.44, "PBEsol": 0.51, "rev-vdW-DF2": 0.48, "RPBE": 0.44}, "layer 3": {"r²SCAN+rVV10": 0.22, "PBEsol": 0.19, "rev-vdW-DF2": 0.17, "RPBE": 0.17}}, "agreement_on_the_sign": {"layer 1": "all 4 methods agree", "layer 2": "all 4 methods agree", "layer 3": "all 4 methods agree"}, "first_layer's_change_of_the_surface_energy_J_per_m2": {"r²SCAN+rVV10": -1.37, "PBEsol": -1.31, "rev-vdW-DF2": -1.35, "RPBE": -1.45}, "first_layer's_binding_against_free_atoms_eV": {"r²SCAN+rVV10": 6.38, "PBEsol": 7.24, "rev-vdW-DF2": 6.7, "RPBE": 5.63}, "first_layer_buried_under_the_substrate's_top_layer_over_lying_on_it_eV": {"r²SCAN+rVV10": 0.68, "PBEsol": 0.61, "rev-vdW-DF2": 0.62, "RPBE": 0.7}, "free_atom's_unpaired_electrons": {"r²SCAN+rVV10": 3.0, "PBEsol": 3.0, "rev-vdW-DF2": 3.0, "RPBE": 3.0}, "bulk_metal_cohesive_energy_eV": {"r²SCAN+rVV10": 5.79, "PBEsol": 6.68, "rev-vdW-DF2": 6.11, "RPBE": 4.99}, "in_r²SCAN+rVV10": {"surface_cell_ang": [[2.722, 0.0], [1.815, 2.566]], "bulk_metal": "fcc, with a = 3.788 Å", "principal_strains_of_the_layers_percent": {"against its own fcc (111)": [17.3, -4.2], "against bcc (110) at the same volume per atom": [4.5, 4.5]}, "clean_slab": {"work_function_eV": 4.72}, "with 1 layer": {"neighbours_beneath_from_the_first_layer_up": ["2 Mo at 2.59 Å and 1 Mo at 2.60 Å"], "bader_charges_from_the_first_layer_up_e": [-0.4], "Hirshfeld_moments_from_the_first_layer_up_muB": [0.0], "top_layer's_d_band_centre_within_-10_to_8_eV_of_the_Fermi_level_eV": -1.86, "work_function_eV": 4.41, "atoms_ang": ["Mo 0.000 0.000 2.000", "Mo 0.907 1.283 4.223", "Mo -0.001 0.000 6.449", "Mo 0.907 1.284 8.673", "Mo 0.000 0.000 10.902", "Mo 0.907 1.285 13.122", "Mo -0.010 0.010 15.342", "Mo 0.875 1.311 17.578", "Rh 2.236 2.268 19.566"]}, "with 2 layers": {"neighbours_beneath_from_the_first_layer_up": ["2 Mo at 2.64 Å and 1 Mo at 2.69 Å", "1 Rh at 2.64 Å and 2 Rh at 2.68 Å, and straight above Mo at a depth of 4.14 Å"], "bader_charges_from_the_first_layer_up_e": [-0.27, -0.06], "Hirshfeld_moments_from_the_first_layer_up_muB": [0.41, 1.16], "top_layer's_d_band_centre_within_-10_to_8_eV_of_the_Fermi_level_eV": -1.75, "work_function_eV": 5.06, "atoms_ang": ["Mo 0.000 0.000 2.000", "Mo 0.907 1.283 4.223", "Mo 0.000 0.000 6.449", "Mo 0.907 1.283 8.673", "Mo 0.000 -0.001 10.901", "Mo 0.910 1.280 13.122", "Mo 0.012 -0.010 15.345", "Mo 0.926 1.268 17.566", "Rh 1.432 2.837 19.627", "Rh 2.829 3.775 21.709"]}, "with 3 layers": {"neighbours_beneath_from_the_first_layer_up": ["2 Mo at 2.63 Å and 1 Mo at 2.67 Å", "1 Rh at 2.66 Å and 2 Rh at 2.70 Å, and straight above Mo at a depth of 4.16 Å", "1 Rh at 2.62 Å and 2 Rh at 2.63 Å, and straight above Rh at a depth of 4.14 Å"], "top_layer's_other_places_over_this_one_eV": {"1 Rh at 2.61 Å and 2 Rh at 2.62 Å": 0.03}, "bader_charges_from_the_first_layer_up_e": [-0.32, 0.02, -0.04], "Hirshfeld_moments_from_the_first_layer_up_muB": [0.11, 0.92, 1.22], "top_layer's_d_band_centre_within_-10_to_8_eV_of_the_Fermi_level_eV": -1.79, "work_function_eV": 4.89, "atoms_ang": ["Mo 0.000 0.000 2.000", "Mo 0.907 1.283 4.223", "Mo 0.000 0.001 6.448", "Mo 0.906 1.285 8.672", "Mo -0.002 0.003 10.900", "Mo 0.906 1.286 13.123", "Mo 0.008 -0.003 15.343", "Mo 0.924 1.275 17.562", "Rh 1.416 2.852 19.612", "Rh 2.819 3.786 21.722", "Rh 5.983 5.396 23.752"]}, "with the buried layer": {"top_atoms_ang": ["Mo 0.916 1.279 13.124", "Mo 0.008 -0.003 15.333", "Rh 0.510 1.567 17.459", "Mo 1.896 2.510 19.524"]}}, "run_times": ["r²SCAN+rVV10 relaxation of a bulk metal in the DFT code, 2 runs (1 atoms): 9 s each on 8 vCPUs (AMD EPYC).", "r²SCAN+rVV10 relaxation of a clean slab (8 atoms): 81 s on 16 vCPUs (AMD EPYC).", "r²SCAN+rVV10 relaxation of whole layers, with the search for lower states, in the DFT code, 10 runs (9 to 11 atoms): 172 to 597 s each on 8 vCPUs (AMD EPYC).", "r²SCAN+rVV10 relaxation of whole layers from a shifted start, with no symmetry, in the DFT code, 4 runs (9 to 11 atoms): 45 to 159 s each on 8 vCPUs (AMD EPYC).", "PBEsol relaxation of a bulk metal in the DFT code, 2 runs (1 atoms): 7 to 8 s each on 8 vCPUs (AMD EPYC).", "PBEsol relaxation of a clean slab (8 atoms): 17 s on 16 vCPUs (AMD EPYC).", "PBEsol relaxation of whole layers, with the search for lower states, in the DFT code, 4 runs (9 to 11 atoms): 75 to 244 s each on 8 vCPUs (AMD EPYC).", "PBEsol relaxation of whole layers from a shifted start, with no symmetry, in the DFT code, 4 runs (9 to 11 atoms): 30 to 47 s each on 8 vCPUs (AMD EPYC).", "rev-vdW-DF2 relaxation of a bulk metal in the DFT code, 2 runs (1 atoms): 7 to 8 s each on 8 vCPUs (AMD EPYC).", "rev-vdW-DF2 relaxation of a clean slab (8 atoms): 16 s on 16 vCPUs (AMD EPYC).", "rev-vdW-DF2 relaxation of whole layers, with the search for lower states, in the DFT code, 4 runs (9 to 11 atoms): 70 to 316 s each on 8 vCPUs (AMD EPYC).", "rev-vdW-DF2 relaxation of whole layers from a shifted start, with no symmetry, in the DFT code, 4 runs (9 to 11 atoms): 36 to 191 s each on 8 vCPUs (AMD EPYC, Intel Xeon).", "RPBE relaxation of a bulk metal in the DFT code, 2 runs (1 atoms): 7 to 8 s each on 8 vCPUs (AMD EPYC).", "RPBE relaxation of a clean slab (8 atoms): 15 s on 16 vCPUs (AMD EPYC).", "RPBE relaxation of whole layers, with the search for lower states, in the DFT code, 4 runs (9 to 11 atoms): 74 to 309 s each on 8 vCPUs (AMD EPYC).", "RPBE relaxation of whole layers from a shifted start, with no symmetry, in the DFT code, 4 runs (9 to 11 atoms): 31 to 98 s each on 8 vCPUs (AMD EPYC).", "r²SCAN+rVV10 single point of a clean slab, with the search for lower states, in the DFT code (8 atoms): 79 s on 16 vCPUs (AMD EPYC).", "r²SCAN+rVV10 states of a free atom in the DFT code (1 atoms): 35 s on 8 vCPUs (AMD EPYC).", "PBEsol single point of a clean slab, with the search for lower states, in the DFT code (8 atoms): 32 s on 16 vCPUs (AMD EPYC).", "PBEsol states of a free atom in the DFT code (1 atoms): 15 s on 8 vCPUs (AMD EPYC).", "rev-vdW-DF2 single point of a clean slab, with the search for lower states, in the DFT code (8 atoms): 39 s on 16 vCPUs (AMD EPYC).", "rev-vdW-DF2 states of a free atom in the DFT code (1 atoms): 26 s on 8 vCPUs (AMD EPYC).", "RPBE single point of a clean slab, with the search for lower states, in the DFT code (8 atoms): 37 s on 16 vCPUs (AMD EPYC).", "RPBE states of a free atom in the DFT code (1 atoms): 13 s on 8 vCPUs (AMD EPYC)."]}